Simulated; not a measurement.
{"formula": "CaAu4Al8Si", "space_group": "I4/mmm", "property": "Bader charges", "method": {"name": "r²SCAN, with Bader's analysis of the density", "program": "our DFT code", "known_error": "In our tests on over 100 crystals, our DFT code's and VASP's mean charges of an element differed by 0.01 e in the median, and by about 0.3 e at most, in perchlorates, where our DFT code's match a calculation with all the electrons."}, "notes": ["Sites are numbered by element in the order of the structure's list, and are given only where an element's atoms differ by 0.05 e or more.", "A Bader charge is not an oxidation state: in a salt it's usually smaller, and in an alloy it also counts how the atoms share the space.", "Our own script averages the atoms' charges, and gives any maximum of the density on a bond between two like atoms of a non-metal or metalloid to those atoms.", "Electrons between the atoms, as in an electride, count as an atom's unless the density has a maximum there.", "The values leave out spin–orbit coupling."], "values": {"mean_charges_e": {"Ca": 1.43, "Au": -3.51, "Al": 1.82, "Si": -1.97}, "charges_of_unlike_sites_e": {"Au1": -3.72, "Au2": -3.83, "Au3": -2.73, "Au4": -3.76, "Al1": 1.76, "Al2": 1.89}, "mean_basin_volumes_Å3": {"Ca": 14.0, "Au": 37.5, "Al": 8.1, "Si": 30.0}}, "structure": {"cell": {"a": 5.99, "c": 28.853}, "sites": [["Ca", "4d", 0, 0.5, 0.25], ["Au", "2a", 0, 0, 0], ["Au", "2b", 0, 0, 0.5], ["Au", "4e", 0, 0, 0.2076], ["Au", "8g", 0, 0.5, 0.1043], ["Al", "16m", 0.2497, 0.2497, 0.1561], ["Al", "16m", 0.2494, 0.2494, 0.4478], ["Si", "4e", 0, 0, 0.2929]], "relaxed_in": "r²SCAN", "starting_structure": "a guess, made by putting other elements into another crystal's structure, and relaxing or resizing it with learned potentials"}, "ground_state": {"method": "r²SCAN", "program": "our DFT code", "energy_above_hull_meV_per_atom": 0, "magnetic_order": "none"}, "run_times": {"this_property": ["Our DFT code, r²SCAN single point with Bader charges (28 atoms, 243 k-points): 27 s on 16 vCPUs (AMD EPYC)."]}}